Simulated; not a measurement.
{"material": "Pm-3m NiAl(110) on Pnma LaYO₃(001)", "family": "metals on semiconductors and insulators", "design": {"substrate": "LaYO3", "film": "NiAl", "fit": 1}, "method": "One abrupt interface between two stoichiometric slabs in vacuum, at 0 K, with the film strained to the substrate. Indices are on the axes of each space group's standard setting. Each crystal was relaxed beforehand in r²SCAN+rVV10 in VASP. The learned potential PET-MAD ranked its faces and endings, and with D3 chose the arrangement, and but for magnetic metals and some other magnets set the film's thinning and inner displacements and each slab's far face, which DFT holds as they are. r²SCAN+rVV10 in our DFT code (PAW, 480 eV, dipole correction) relaxed up to 6 Å on each side of the interface, and the same atoms of each slab alone, for up to three pairs of endings. The values are those of the pair with the highest work of separation less the cost of its two cuts, which is the potential's less what the bare slabs gain in DFT. Band edges are those of the unstrained bulk crystals in HSE06, plus any spin–orbit shift from r²SCAN in VASP, lined up by the atoms' potentials in each slab's middle, and followed to the interface along any field there.", "check_against_measurements": {"summary": "The barriers were compared with published measurements on 249 pairs, whatever face was measured and with a pair's two barriers related by its measured gap, and were 0.45 eV off for electrons and 0.53 for holes (root mean square), with the largest misses on wide gaps. Their differences between two substrates under one metal beat predicting none, though for electrons only narrowly without the gaps of over 5 eV, but those between two metals on one substrate didn't: they were 0.44 eV off against 0.38, though 70% of those measured at 0.2 eV or more had the right sign. The works were compared with those of 62 pairs, mostly from liquid drops on ceramics or glass and then raised by 28% (the median by which the solid metals' calculated surface energies exceed their liquids' measured surface tensions), and were 0.76 J/m² too high on average, most of all on nitrides, SiC and diamond, and their differences were worse than predicting none (1.04 against 0.54 J/m²). The dipole is unchecked. Where two metals' barriers were calculated to differ by 0.65 eV or more, the measured difference was typically a third of that, so a ranking of metals is the calculation's, and may not hold in real contacts. The 25 electron barriers that were calculated at 0.6 eV or less, with 1.5 eV or more for holes, were 0.5 eV too low on average. About a fifth of the library was added after this comparison: most of its magnets, ordered alloys and semimetals, every crystal of over 24 atoms, and those with Pr, Nd or a noble gas. Eleven electron barriers with those metals, seven of them Cr's, were then 0.77 eV off, or 0.43 without Cr on BN, which was 2.2 eV too low. Three more were stopped unfinished.", "properties": {"electron barrier": {"bar": "missed, with an error in a change of substrate of 0.63 eV, against a bar of 0.40 and 1.31 for predicting no change", "least_change_taken_as_resolved": "0.65 eV"}, "hole barrier": {"bar": "missed, with an error in a change of substrate of 0.80 eV, against a bar of 0.40 and 1.71 for predicting no change", "least_change_taken_as_resolved": "0.8 eV"}}, "failed": {"a barrier's change between two metals on one substrate": "an error of 0.44 eV, against a bar of 0.40 and 0.38 for predicting no change", "work of separation": "an error in a change of 1.04 J/m², against a bar of 0.45 and 0.54 for predicting no change"}}, "known_limit": "Against measurements of liquid metals on crystals with a gap, this method's works of separation did worse than predicting no change. They are those of ideal, clean faces, and can be many times the measured ones, above all on diamond, SiC and nitrides.", "warnings": ["Nothing tests how far the two crystals would react in time, or whether this interface could be grown. Other faces, endings or oxygen contents can give very different values."], "substrate": {"formula": "LaYO3", "space_group": "Pnma", "lattice_lengths_A": [6.075, 8.487, 5.868], "face": "(001)", "cells_in_the_ending": 1, "outer_planes_before_relaxing": "O₂, O at 0.4 Å, La₂Y₂ at 1.1 Å, O at 1.9 Å", "on_the_relaxed_bare_face": "each element's outermost atom lies at a depth of 0.0 Å for O, 0.5 Å for La and 0.8 Å for Y", "hse06_gap_eV": 6.36, "r2scan_rvv10_gap_without_spin_orbit_coupling_eV": 4.99, "spin_orbit_coupling_included": true, "bare_ionisation_energy_eV": 6.27, "bare_electron_affinity_eV": -0.08}, "film": {"formula": "NiAl", "space_group": "Pm-3m", "lattice_lengths_A": [2.857, 2.857, 2.857], "face": "(110)", "cells_in_the_ending": 1, "outer_planes_before_relaxing": "NiAl, NiAl at 2.0 Å", "on_the_relaxed_bare_face": "each element's outermost atom lies at a depth of 0.0 Å for Al and 0.2 Å for Ni", "note": "The lattice lengths are the unstrained crystal's, and the bare levels the strained film's.", "bare_work_function_eV": 4.89}, "fit": "9 cells of NiAl(110) on 2 of LaYO₃(001), with [2-21] along [010], in 103.1 Å² and 248 atoms; the film is strained by +0.2% and −1.0% in the plane and +0.2% along its normal", "values": {"electron_barrier_eV": 2.82, "hole_barrier_eV": 3.54, "work_of_separation_J_per_m2": 1.5, "shortest_distance_across_A": 1.82, "interface_dipole_eV": 2.15}, "standard_errors": {}, "definitions": {"electron_barrier_eV": "The substrate's conduction edge less the Fermi level.", "hole_barrier_eV": "The Fermi level less the substrate's valence edge.", "work_of_separation_J_per_m2": "The energy to part the interface into two relaxed slabs, with the film still strained.", "shortest_distance_across_A": "The shortest distance between an atom of the substrate and one of the film.", "interface_dipole_eV": "How far joining raises the film's levels against the substrate's, from where a common vacuum level puts them."}, "search": ["the learned potential PET-MAD, with D3's dispersion, relaxed 32 placings, and has a work of separation of 1.49 J/m² for this one", "LaYO₃ ends, before relaxing and in one cell of its face, in O₂, O at 0.4 Å, La₂Y₂ at 1.1 Å, O at 1.9 Å", "NiAl ends, before relaxing and in one cell of its face, in NiAl, NiAl at 2.0 Å"], "other_endings": [], "bonding": "shortest distance across 1.82 Å (Al–O, the film's atom first); contacts within 1.17 times their covalent radii and 0.7 Å of both atoms' shortest: Al–O 4.8 per nm² at 1.82–1.93 Å, Ni–O 1.0 per nm² at 2.09 Å, Ni–Y 2.9 per nm² at 3.02–3.63 Å, Al–Y 2.9 per nm² at 3.14–3.42 Å, Ni–La 4.8 per nm² at 3.18–3.59 Å, Al–La 2.9 per nm² at 3.21–3.72 Å", "structure": {"cell_A": [[0.0, 8.487, 0.0], [-12.149, 0.0, 0.0], [0.0, 0.0, 44.8]], "symbols": "O O O La Y Y La O O O O O O La Y Y La O O O O O O La Y Y La O O O O O O La Y Y La O O O O O O La Y Y La O O O O O O La Y Y La O O O O O O La Y Y La O O O O O O La Y Y La O O O O O O La Y Y La O O O O O O La Y Y La O O O O O O La Y Y La O O O O O O La Y Y La O O O O O O La Y Y La O O O O O O La Y Y La O O O Ni Al Ni Al Ni Al Ni Al Ni Al Ni Al Ni Al Ni Al Ni Al Ni Al Ni Al Ni Al Ni Al Ni Al Ni Al Ni Al Ni Al Ni Al Ni Al Ni Al Ni Al Ni Al Ni Al Ni Al Ni Al Ni Al Ni Al Ni Al Ni Al Ni Al Ni Al Ni Al Ni Al Ni Al Ni Al Ni Al Ni Al Ni Al Ni Al Ni Al Ni Al Ni Al Ni Al Ni Al Ni Al Ni Al Ni Al Ni Al Ni Al Ni Al Ni Al Ni Al Ni Al Ni Al", "substrate_atoms": 140, "positions_from_the_learned_potential_A": [[-3.81, 4.06, 6.71], [-3.81, 0.18, 6.71], [-5.52, 6.37, 7.12], [-2.82, 2.12, 7.42], [-5.85, 8.47, 7.57], [-5.85, 4.27, 7.57], [-3.13, 6.37, 7.24], [-0.42, 2.12, 7.71], [-1.77, 4.89, 8.61], [-1.77, 7.84, 8.6], [-5.06, 4.53, 9.53], [-5.06, 8.21, 9.53], [-3.35, 2.12, 9.65], [-0.33, 6.36, 10.29], [-3.0, 8.47, 10.39], [-3.0, 4.26, 10.39], [-5.71, 2.12, 10.57], [-2.68, 6.37, 11.17], [-1.18, 3.66, 11.54], [-1.18, 0.59, 11.54], [-4.22, 3.66, 12.23], [-4.22, 0.59, 12.23], [-5.71, 6.37, 12.59], [-2.74, 2.12, 13.26], [-6.07, 0.0, 13.35], [-6.07, 4.24, 13.35], [-3.34, 6.37, 13.44], [-0.36, 2.12, 14.12], [-1.86, 4.83, 14.48], [-1.86, 7.9, 14.48], [-4.9, 4.83, 15.16], [-4.9, 7.9, 15.16], [-3.4, 2.12, 15.52], [-0.3, 6.37, 16.19], [-3.04, 0.0, 16.29], [-3.04, 4.24, 16.29], [-5.77, 2.12, 16.38], [-2.67, 6.37, 17.05], [-1.18, 3.66, 17.41], [-1.18, 0.59, 17.41], [-4.22, 3.66, 18.09], [-4.22, 0.59, 18.09], [-5.71, 6.37, 18.46], [-2.74, 2.12, 19.13], [-6.07, 0.0, 19.22], [-6.07, 4.24, 19.22], [-3.34, 6.37, 19.31], [-0.36, 2.12, 19.98], [-1.86, 4.83, 20.35], [-1.86, 7.9, 20.35], [-4.8, 4.9, 20.95], [-4.82, 7.87, 20.98], [-3.4, 2.12, 21.47], [-0.26, 6.35, 22.1], [-3.04, 8.46, 22.14], [-3.06, 4.23, 22.1], [-5.85, 2.09, 22.3], [-2.6, 6.35, 22.92], [-1.2, 3.69, 23.41], [-1.15, 0.6, 23.39], [-4.15, 3.81, 24.1], [-4.23, 0.64, 23.93], [-5.67, 6.38, 24.44], [-2.71, 2.09, 24.91], [-6.05, 0.05, 24.99], [-6.23, 4.25, 24.99], [-3.35, 6.02, 25.1], [-0.35, 2.07, 25.79], [-2.14, 4.16, 26.29], [-1.89, 7.56, 26.01], [-9.89, 4.06, 6.71], [-9.89, 0.18, 6.71], [-11.6, 6.37, 7.12], [-8.89, 2.12, 7.42], [-11.93, 8.47, 7.57], [-11.92, 4.27, 7.57], [-9.21, 6.37, 7.24], [-6.49, 2.12, 7.71], [-7.84, 4.89, 8.61], [-7.84, 7.84, 8.6], [-11.13, 4.53, 9.53], [-11.14, 8.21, 9.53], [-9.43, 2.12, 9.65], [-6.4, 6.36, 10.29], [-9.08, 8.47, 10.39], [-9.08, 4.26, 10.39], [-11.79, 2.12, 10.57], [-8.76, 6.37, 11.17], [-7.25, 3.66, 11.54], [-7.25, 0.59, 11.54], [-10.29, 3.66, 12.23], [-10.29, 0.59, 12.23], [-11.79, 6.37, 12.59], [-8.81, 2.12, 13.26], [0.0, 0.0, 13.35], [0.0, 4.24, 13.35], [-9.41, 6.37, 13.44], [-6.44, 2.12, 14.12], [-7.93, 4.83, 14.48], [-7.93, 7.9, 14.48], [-10.97, 4.83, 15.16], [-10.97, 7.9, 15.16], [-9.48, 2.12, 15.52], [-6.38, 6.37, 16.19], [-9.11, 0.0, 16.29], [-9.11, 4.24, 16.29], [-11.85, 2.12, 16.38], [-8.75, 6.37, 17.05], [-7.25, 3.66, 17.41], [-7.25, 0.59, 17.41], [-10.29, 3.66, 18.09], [-10.29, 0.59, 18.09], [-11.79, 6.37, 18.46], [-8.81, 2.12, 19.13], [0.0, 0.0, 19.22], [0.0, 4.24, 19.22], [-9.41, 6.37, 19.31], [-6.44, 2.12, 19.98], [-7.93, 4.83, 20.35], [-7.93, 7.9, 20.35], [-11.0, 4.78, 21.07], [-10.99, 7.91, 21.06], [-9.45, 2.12, 21.44], [-6.4, 6.37, 22.04], [-9.1, 0.03, 22.12], [-9.1, 4.24, 22.16], [-11.87, 2.17, 22.28], [-8.89, 6.37, 22.81], [-7.01, 4.09, 22.95], [-7.06, 0.12, 23.03], [-10.43, 3.52, 23.92], [-10.18, 0.42, 24.15], [-11.65, 6.32, 24.45], [-9.01, 2.2, 25.28], [-0.04, 8.41, 25.2], [-12.12, 4.25, 25.19], [-9.28, 6.7, 25.01], [-6.78, 2.15, 24.78], [-8.26, 4.74, 25.78], [-7.96, 8.37, 26.27], [-11.12, 1.85, 37.94], [-1.0, 0.44, 38.09], [-11.8, 8.45, 35.97], [-0.32, 2.32, 36.02], [-11.12, 1.85, 34.0], [-1.0, 0.43, 33.99], [-11.81, 8.45, 31.97], [-0.36, 2.33, 31.98], [-11.18, 1.85, 30.04], [-1.02, 0.45, 29.93], [-11.68, 8.37, 28.12], [-0.26, 2.19, 27.63], [-1.67, 2.79, 37.94], [-3.7, 1.38, 38.09], [-2.35, 0.9, 35.97], [-3.02, 3.26, 36.02], [-1.67, 2.79, 34.0], [-3.7, 1.38, 33.99], [-2.35, 0.9, 31.96], [-3.0, 3.26, 31.98], [-1.66, 2.82, 29.87], [-3.74, 1.4, 29.98], [-2.47, 1.04, 28.08], [-3.02, 3.4, 27.79], [-0.32, 6.57, 37.94], [-2.35, 5.15, 38.09], [-1.0, 4.68, 35.97], [-1.67, 7.03, 36.02], [-0.32, 6.56, 34.0], [-2.35, 5.15, 33.99], [-0.99, 4.7, 31.96], [-1.67, 7.04, 31.96], [-0.33, 6.56, 29.93], [-2.33, 5.17, 29.94], [-0.95, 4.71, 28.0], [-1.68, 7.15, 27.77], [-4.37, 3.74, 37.94], [-6.4, 2.32, 38.09], [-5.05, 1.85, 35.97], [-5.72, 4.2, 36.02], [-4.37, 3.73, 34.0], [-6.4, 2.32, 33.99], [-5.03, 1.85, 31.99], [-5.72, 4.2, 31.99], [-4.33, 3.75, 30.0], [-6.35, 2.31, 29.99], [-5.03, 1.87, 27.89], [-5.69, 4.18, 28.05], [-3.02, 7.51, 37.94], [-5.05, 6.09, 38.09], [-3.7, 5.62, 35.97], [-4.37, 7.98, 36.02], [-3.02, 7.5, 34.0], [-5.05, 6.09, 33.99], [-3.68, 5.62, 31.98], [-4.37, 7.98, 31.99], [-3.03, 7.54, 29.93], [-5.08, 6.1, 30.05], [-3.81, 5.73, 28.14], [-4.44, 8.04, 27.93], [-7.07, 4.68, 37.94], [-9.1, 3.27, 38.09], [-7.75, 2.79, 35.97], [-8.42, 5.15, 36.02], [-7.07, 4.68, 34.0], [-9.1, 3.26, 33.99], [-7.74, 2.78, 31.98], [-8.43, 5.14, 31.99], [-7.11, 4.66, 29.99], [-9.12, 3.25, 30.02], [-7.75, 2.74, 28.16], [-8.37, 5.0, 27.61], [-5.72, 8.45, 37.94], [-7.75, 7.04, 38.09], [-6.4, 6.56, 35.97], [-7.07, 0.43, 36.02], [-5.72, 8.45, 34.0], [-7.75, 7.03, 33.99], [-6.41, 6.55, 31.99], [-7.06, 0.43, 32.01], [-5.75, 8.45, 29.99], [-7.74, 7.01, 29.95], [-6.35, 6.51, 28.07], [-7.12, 0.43, 27.85], [-9.77, 5.62, 37.94], [-11.8, 4.21, 38.09], [-10.45, 3.73, 35.97], [-11.12, 6.09, 36.02], [-9.77, 5.62, 34.0], [-11.8, 4.2, 33.99], [-10.47, 3.72, 31.99], [-11.12, 6.09, 31.97], [-9.74, 5.59, 29.94], [-11.8, 4.21, 29.95], [-10.45, 3.69, 28.03], [-11.1, 6.05, 27.9], [-8.42, 0.91, 37.94], [-10.45, 7.98, 38.09], [-9.1, 7.5, 35.97], [-9.77, 1.38, 36.02], [-8.42, 0.9, 34.0], [-10.45, 7.98, 33.99], [-9.08, 7.49, 31.98], [-9.77, 1.37, 32.0], [-8.37, 0.86, 30.01], [-10.41, 7.94, 30.03], [-9.11, 7.44, 28.0], [-9.81, 1.36, 28.16]], "relaxed_positions_A": [[-3.81, 4.06, 6.71], [-3.81, 0.18, 6.71], [-5.52, 6.37, 7.12], [-2.82, 2.12, 7.42], [-5.85, 8.47, 7.57], [-5.85, 4.27, 7.57], [-3.13, 6.37, 7.24], [-0.42, 2.12, 7.71], [-1.77, 4.89, 8.61], [-1.77, 7.84, 8.6], [-5.06, 4.53, 9.53], [-5.06, 8.21, 9.53], [-3.35, 2.12, 9.65], [-0.33, 6.36, 10.29], [-3.0, 8.47, 10.39], [-3.0, 4.26, 10.39], [-5.71, 2.12, 10.57], [-2.68, 6.37, 11.17], [-1.18, 3.66, 11.54], [-1.18, 0.59, 11.54], [-4.22, 3.66, 12.23], [-4.22, 0.59, 12.23], [-5.71, 6.37, 12.59], [-2.74, 2.12, 13.26], [-6.07, 0.0, 13.35], [-6.07, 4.24, 13.35], [-3.34, 6.37, 13.44], [-0.36, 2.12, 14.12], [-1.86, 4.83, 14.48], [-1.86, 7.9, 14.48], [-4.9, 4.83, 15.16], [-4.9, 7.9, 15.16], [-3.4, 2.12, 15.52], [-0.3, 6.37, 16.19], [-3.04, 0.0, 16.29], [-3.04, 4.24, 16.29], [-5.77, 2.12, 16.38], [-2.67, 6.37, 17.05], [-1.18, 3.66, 17.41], [-1.18, 0.59, 17.41], [-4.22, 3.66, 18.09], [-4.22, 0.59, 18.09], [-5.71, 6.37, 18.46], [-2.74, 2.12, 19.13], [-6.07, 0.0, 19.22], [-6.07, 4.24, 19.22], [-3.34, 6.37, 19.31], [-0.36, 2.12, 19.98], [-1.86, 4.83, 20.35], [-1.86, 7.9, 20.35], [-4.8, 4.84, 20.96], [-4.79, 7.84, 20.94], [-3.36, 2.12, 21.45], [-0.22, 6.38, 22.13], [-3.03, 8.45, 22.14], [-3.02, 4.24, 22.1], [-5.81, 2.16, 22.3], [-2.58, 6.34, 22.92], [-1.19, 3.66, 23.44], [-1.13, 0.55, 23.39], [-4.15, 3.82, 24.07], [-4.18, 0.66, 23.91], [-5.64, 6.4, 24.4], [-2.69, 2.1, 24.91], [-6.0, 0.08, 24.94], [-6.21, 4.29, 24.99], [-3.31, 6.01, 25.1], [-0.39, 2.05, 25.89], [-2.18, 4.14, 26.33], [-1.91, 7.57, 26.06], [-9.89, 4.06, 6.71], [-9.89, 0.18, 6.71], [-11.6, 6.37, 7.12], [-8.89, 2.12, 7.42], [-11.93, 8.47, 7.57], [-11.92, 4.27, 7.57], [-9.21, 6.37, 7.24], [-6.49, 2.12, 7.71], [-7.84, 4.89, 8.61], [-7.84, 7.84, 8.6], [-11.13, 4.53, 9.53], [-11.14, 8.21, 9.53], [-9.43, 2.12, 9.65], [-6.4, 6.36, 10.29], [-9.08, 8.47, 10.39], [-9.08, 4.26, 10.39], [-11.79, 2.12, 10.57], [-8.76, 6.37, 11.17], [-7.25, 3.66, 11.54], [-7.25, 0.59, 11.54], [-10.29, 3.66, 12.23], [-10.29, 0.59, 12.23], [-11.79, 6.37, 12.59], [-8.81, 2.12, 13.26], [0.0, 0.0, 13.35], [0.0, 4.24, 13.35], [-9.41, 6.37, 13.44], [-6.44, 2.12, 14.12], [-7.93, 4.83, 14.48], [-7.93, 7.9, 14.48], [-10.97, 4.83, 15.16], [-10.97, 7.9, 15.16], [-9.48, 2.12, 15.52], [-6.38, 6.37, 16.19], [-9.11, 0.0, 16.29], [-9.11, 4.24, 16.29], [-11.85, 2.12, 16.38], [-8.75, 6.37, 17.05], [-7.25, 3.66, 17.41], [-7.25, 0.59, 17.41], [-10.29, 3.66, 18.09], [-10.29, 0.59, 18.09], [-11.79, 6.37, 18.46], [-8.81, 2.12, 19.13], [0.0, 0.0, 19.22], [0.0, 4.24, 19.22], [-9.41, 6.37, 19.31], [-6.44, 2.12, 19.98], [-7.93, 4.83, 20.35], [-7.93, 7.9, 20.35], [-10.98, 4.83, 21.04], [-10.99, 7.97, 21.08], [-9.42, 2.14, 21.45], [-6.39, 6.37, 22.03], [-9.07, 0.04, 22.13], [-9.11, 4.26, 22.18], [-11.84, 2.11, 22.29], [-8.89, 6.39, 22.85], [-7.02, 4.14, 22.96], [-7.01, 0.16, 22.98], [-10.45, 3.49, 23.91], [-10.21, 0.43, 24.13], [-11.67, 6.3, 24.49], [-8.92, 2.19, 25.26], [-0.04, 8.39, 25.22], [-12.11, 4.21, 25.2], [-9.24, 6.73, 25.08], [-6.68, 2.19, 24.71], [-8.27, 4.72, 25.82], [-7.91, 8.51, 26.05], [-11.24, 1.81, 38.05], [-1.12, 0.4, 38.2], [-11.92, 8.41, 36.07], [-0.44, 2.28, 36.13], [-11.24, 1.81, 34.1], [-1.12, 0.39, 34.1], [-11.95, 8.43, 32.07], [-0.48, 2.29, 32.05], [-11.29, 1.8, 30.08], [-1.14, 0.41, 29.96], [-11.71, 8.29, 28.2], [-0.36, 2.13, 27.74], [-1.79, 2.75, 38.05], [-3.82, 1.34, 38.2], [-2.47, 0.86, 36.07], [-3.14, 3.22, 36.13], [-1.79, 2.75, 34.1], [-3.82, 1.34, 34.1], [-2.47, 0.86, 32.05], [-3.12, 3.23, 32.06], [-1.8, 2.79, 29.91], [-3.87, 1.37, 30.08], [-2.66, 1.05, 28.15], [-3.15, 3.4, 27.83], [-0.44, 6.53, 38.05], [-2.47, 5.11, 38.2], [-1.12, 4.64, 36.07], [-1.79, 6.99, 36.13], [-0.44, 6.52, 34.1], [-2.47, 5.11, 34.1], [-1.12, 4.66, 32.04], [-1.8, 7.01, 32.04], [-0.45, 6.52, 29.98], [-2.46, 5.15, 30.0], [-1.1, 4.71, 28.03], [-1.77, 7.18, 27.83], [-4.49, 3.7, 38.05], [-6.52, 2.28, 38.2], [-5.17, 1.81, 36.07], [-5.84, 4.17, 36.13], [-4.49, 3.69, 34.1], [-6.52, 2.28, 34.1], [-5.15, 1.81, 32.1], [-5.84, 4.16, 32.08], [-4.45, 3.73, 30.05], [-6.47, 2.27, 30.08], [-5.19, 1.83, 28.02], [-5.82, 4.14, 28.1], [-3.14, 7.47, 38.05], [-5.17, 6.06, 38.2], [-3.82, 5.58, 36.07], [-4.49, 7.94, 36.13], [-3.14, 7.47, 34.1], [-5.17, 6.05, 34.1], [-3.79, 5.58, 32.07], [-4.49, 7.94, 32.07], [-3.17, 7.52, 29.97], [-5.2, 6.07, 30.15], [-3.97, 5.71, 28.2], [-4.58, 8.0, 27.98], [-7.19, 4.64, 38.05], [-9.22, 3.23, 38.2], [-7.87, 2.75, 36.07], [-8.54, 5.11, 36.13], [-7.19, 4.64, 34.1], [-9.22, 3.22, 34.1], [-7.86, 2.74, 32.08], [-8.55, 5.09, 32.09], [-7.23, 4.6, 30.05], [-9.23, 3.18, 30.1], [-7.85, 2.67, 28.23], [-8.48, 4.95, 27.66], [-5.84, 8.41, 38.05], [-7.87, 7.0, 38.2], [-6.52, 6.52, 36.07], [-7.19, 0.39, 36.13], [-5.84, 8.41, 34.1], [-7.87, 6.99, 34.1], [-6.52, 6.51, 32.12], [-7.17, 0.38, 32.1], [-5.88, 8.41, 30.03], [-7.85, 6.95, 30.09], [-6.51, 6.48, 28.18], [-7.3, 0.32, 27.79], [-9.89, 5.58, 38.05], [-11.92, 4.17, 38.2], [-10.57, 3.69, 36.07], [-11.24, 6.05, 36.13], [-9.89, 5.58, 34.1], [-11.92, 4.17, 34.1], [-10.6, 3.68, 32.07], [-11.25, 6.05, 32.07], [-9.86, 5.51, 30.06], [-11.94, 4.16, 30.0], [-10.53, 3.63, 28.13], [-11.2, 5.96, 27.99], [-8.54, 0.87, 38.05], [-10.57, 7.94, 38.2], [-9.22, 7.47, 36.07], [-9.89, 1.34, 36.13], [-8.54, 0.86, 34.1], [-10.57, 7.94, 34.1], [-9.21, 7.45, 32.1], [-9.89, 1.33, 32.09], [-8.47, 0.8, 30.07], [-10.54, 7.9, 30.17], [-9.25, 7.33, 28.24], [-9.89, 1.29, 28.18]], "largest_force_eV_per_A": 0.067}, "run_times": ["structure search with the learned potential PET-MAD and D3 (248 atoms): 543 s on 16 vCPUs (AMD EPYC).", "r²SCAN+rVV10 potentials and edges of a bulk crystal in our DFT code (20 atoms): 8 s on 16 vCPUs (AMD EPYC).", "HSE06 band edges of a bulk crystal in our DFT code (20 atoms): 29 s on 60 vCPUs (AMD EPYC).", "r²SCAN+rVV10 relaxation of a slab in our DFT code, 3 runs (108 to 248 atoms): 64 to 2,120 s each on 16 vCPUs (AMD EPYC, Intel Xeon).", "r²SCAN+rVV10 single point of a slab in our DFT code (248 atoms): 588 s on 60 vCPUs (Intel Xeon).", "r²SCAN+rVV10 single point of a slab in our DFT code, 2 runs (108 to 140 atoms): 64 to 221 s each on 16 vCPUs (AMD EPYC)."]}